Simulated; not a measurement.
{"title": "Ordered monolayers of R–C≡CH (R = octyl) on bare Ag(111)", "method": "Plane-wave PAW DFT in VASP 6.6.1, at 0 K with no vibrations. rev-vdW-DF2 relaxed the structures, and r²SCAN+rVV10, optB88-vdW and BEEF-vdW are single points on those. The three vdW-DFs use VASP's recommended PAW datasets at 500 eV, and r²SCAN+rVV10 harder ones at 600 eV. The single points have real-space projectors, a dipole correction and on a metal a finer mesh of k-points than the relaxations. Smearing is Gaussian, of 0.15 eV on a metal and otherwise 0.03, and energies are extrapolated to none. At each density, rigid molecules with extended chains were packed from random starts, the learned potential PET-MAD-S with D3 relaxed and varied the best of those, and DFT relaxed the lowest few. The free molecule is the lowest of up to four conformers, with its chain extended.", "known_errors": "This kind of calculation missed our marks against measured monolayers, each of which was compared at its measured density, or else at the one with the lowest energy per molecule. For 33 layers the change of work function was off by 0.5 to 0.6 eV (69 to 87%, by the functional), mostly too negative, which is about as poor as guessing one value. Only 8 of those were measured from a clean face, and there rev-vdW-DF2 was off by 0.4 eV (56%). The tilts of 22 were off by 23° (109%), mostly too large. The thicknesses of 13 were off by 18%, and the densities of 18 by 19%, both mostly too small. The energies are unchecked. A second, harder search of 55 random layers found a packing over 0.1 eV lower for 3 of them, by up to 0.3 eV (16%). It moved their changes of work function, which depend strongly on the packing, by about 0.14 eV (12%) on average, and by up to 1.6 eV. Finer k-points moved 16 layers' energies by at most 0.02 eV (0.3% on average). The layer is a perfect crystal with at most three molecules in its cell, on a flat face. So small a cell can space the heads unevenly, which overstates a layer's crowding. A real layer has disordered chains, domains and pinholes, and may rebuild the face, as thiolates do on Cu, Ag and Au by binding adatoms. The search started from the stated form of the head, with acidic protons free to move, so another form may be lower. No barrier to forming the layer, or to its falling apart, was calculated. The energies leave out the entropy that a gas loses on binding, and any solvent, so they don't by themselves say which density forms. ", "face": {"name": "bare Ag(111)", "made": "The slab was cut from the bulk crystal, with 4 atomic layers. The lowest 2 are held at the bulk's places. It keeps the lattice constants of r²SCAN+rVV10, and was relaxed again in each layer's own cell."}, "molecule": {"formula": "C₁₀H₁₈", "smiles": "C#CCCCCCCCC", "R": "octyl"}, "equation": "R–C≡CH → RCC* + ½ H₂", "notation": "* marks what is on the face, and a negative energy is downhill from the clean face and the gas. A tilt is from the face's normal, and the thickness runs from the clean face's highest atom to each molecule's highest, both other than H, and is averaged over the cell's molecules. The change of work function is that of the vacuum level over the face, against that under the slab.", "layers": [{"molecules_per_nm²": 5.56, "area_per_molecule_Å²": 18.0, "molecules_in_the_cell": 2, "k_points": "6×9", "energy_of_the_equation_per_molecule_eV": {"rev-vdW-DF2": -0.68, "r²SCAN+rVV10": -0.82, "optB88-vdW": -0.94, "BEEF-vdW": -0.24}, "energy_per_area_in_rev-vdW-DF2_eV_per_nm²": -3.8, "change_of_work_function_eV": {"rev-vdW-DF2": -1.77, "r²SCAN+rVV10": -1.76, "optB88-vdW": -1.71, "BEEF-vdW": -1.55}, "work_function_of_the_clean_slab_eV": {"rev-vdW-DF2": 4.77, "r²SCAN+rVV10": 4.53, "optB88-vdW": 4.79, "BEEF-vdW": 4.65}, "tilt_of_each_tail_degrees": [10, 5], "thickness_Å": 12.6, "gauche_bonds_within_the_cell's_tails": 0, "each_molecule's_bonds_to_the_face_Å": ["C–Ag 2.21, C–Ag 2.27, C–Ag 2.31", "C–Ag 2.26, C–Ag 2.26, C–Ag 2.35"], "packings_relaxed_with_the_potential": 80, "DFT's_other_packings_above_it_eV_per_molecule": [0.03, 0.12]}, {"molecules_per_nm²": 4.63, "area_per_molecule_Å²": 21.6, "molecules_in_the_cell": 1, "k_points": "10×10", "energy_of_the_equation_per_molecule_eV": {"rev-vdW-DF2": -0.67, "r²SCAN+rVV10": -0.85, "optB88-vdW": -0.94, "BEEF-vdW": -0.16}, "energy_per_area_in_rev-vdW-DF2_eV_per_nm²": -3.1, "change_of_work_function_eV": {"rev-vdW-DF2": -1.6, "r²SCAN+rVV10": -1.59, "optB88-vdW": -1.56, "BEEF-vdW": -1.41}, "work_function_of_the_clean_slab_eV": {"rev-vdW-DF2": 4.77, "r²SCAN+rVV10": 4.53, "optB88-vdW": 4.78, "BEEF-vdW": 4.64}, "tilt_of_each_tail_degrees": [39], "thickness_Å": 10.4, "gauche_bonds_within_the_cell's_tails": 0, "each_molecule's_bonds_to_the_face_Å": ["C–Ag 2.18, C–Ag 2.33, C–Ag 2.39"], "packings_relaxed_with_the_potential": 52, "DFT's_other_packings_above_it_eV_per_molecule": [0.01, 0.07]}, {"molecules_per_nm²": 3.97, "area_per_molecule_Å²": 25.2, "molecules_in_the_cell": 2, "k_points": "4×9", "energy_of_the_equation_per_molecule_eV": {"rev-vdW-DF2": -0.63, "r²SCAN+rVV10": -0.82, "optB88-vdW": -0.89, "BEEF-vdW": -0.12}, "energy_per_area_in_rev-vdW-DF2_eV_per_nm²": -2.5, "change_of_work_function_eV": {"rev-vdW-DF2": -1.37, "r²SCAN+rVV10": -1.36, "optB88-vdW": -1.35, "BEEF-vdW": -1.2}, "work_function_of_the_clean_slab_eV": {"rev-vdW-DF2": 4.8, "r²SCAN+rVV10": 4.55, "optB88-vdW": 4.81, "BEEF-vdW": 4.67}, "tilt_of_each_tail_degrees": [47, 49], "thickness_Å": 9.3, "gauche_bonds_within_the_cell's_tails": 0, "each_molecule's_bonds_to_the_face_Å": ["C–Ag 2.17, C–Ag 2.33, C–Ag 2.35", "C–Ag 2.19, C–Ag 2.36, C–Ag 2.43, C–Ag 2.69"], "packings_relaxed_with_the_potential": 80, "DFT's_other_packings_above_it_eV_per_molecule": [0.0, 0.03]}], "between_the_densities": {"molecules_per_nm²_with_the_lowest_energy_per_molecule": {"rev-vdW-DF2": 5.56, "r²SCAN+rVV10": 4.63, "optB88-vdW": 5.56, "BEEF-vdW": 5.56}, "one_density_is_within_0.05_eV_of_the_lowest_in_every_method": true, "energy_of_each_added_molecule_eV": {"from 3.97 to 4.63 per nm²": {"rev-vdW-DF2": -0.9, "r²SCAN+rVV10": -1.0, "optB88-vdW": -1.2, "BEEF-vdW": -0.4}, "from 4.63 to 5.56 per nm²": {"rev-vdW-DF2": -0.7, "r²SCAN+rVV10": -0.7, "optB88-vdW": -0.9, "BEEF-vdW": -0.6}}, "note": "An added molecule's energy is a small difference between two layers, which magnifies their errors several times."}, "structure_of_one_layer": {"molecules_per_nm²": 4.63, "cell_Å": [[-4.324, 2.496, 0.0], [0.0, -4.993, 0.0], [0.0, 0.0, 36.0]], "atoms_Å": ["Ag -1.44 -0.83 1.00 held", "Ag 0.00 -1.66 3.35 held", "Ag -2.90 -0.01 5.72", "Ag -1.46 -0.86 8.09", "Ag -2.88 1.66 1.00 held", "Ag -1.44 0.83 3.35 held", "Ag 0.02 -0.02 5.75", "Ag -2.92 1.67 8.12", "Ag 0.00 -3.33 1.00 held", "Ag -2.88 -1.66 3.35 held", "Ag -1.44 -2.48 5.74", "Ag 0.02 -3.31 8.07", "C -5.90 -1.62 9.65", "C -5.16 -1.76 10.64", "C -4.30 -1.88 11.80", "C -3.95 -0.52 12.43", "C -3.17 -0.67 13.73", "C -2.84 0.65 14.41", "C -2.10 0.48 15.73", "C -1.77 1.80 16.43", "C -1.06 1.61 17.78", "C -0.75 2.93 18.47", "H -4.79 -2.53 12.56", "H -3.37 -2.40 11.51", "H -3.38 0.07 11.70", "H -4.89 0.03 12.62", "H -2.24 -1.23 13.54", "H -3.75 -1.30 14.44", "H -3.77 1.22 14.58", "H -2.23 1.28 13.72", "H -2.71 -0.15 16.41", "H -1.16 -0.09 15.56", "H -1.14 2.42 15.77", "H -2.70 2.37 16.59", "H -1.69 0.98 18.43", "H -0.13 1.04 17.62", "H -0.11 3.57 17.84", "H -0.22 2.77 19.43", "H -1.67 3.49 18.69"]}, "run_times": ["rev-vdW-DF2 relaxation of a molecule in VASP, with the learned potential PET-MAD-S choosing the steps (28 atoms): 249 s on 32 vCPUs (AMD EPYC).", "single points of a molecule in VASP, in rev-vdW-DF2, optB88-vdW, BEEF-vdW (28 atoms): 320 s on 32 vCPUs (AMD EPYC).", "single points of a molecule in VASP, in r²SCAN+rVV10 (28 atoms): 280 s on 32 vCPUs (AMD EPYC).", "rev-vdW-DF2 relaxation of a molecule in VASP, with the learned potential PET-MAD-S choosing the steps (2 atoms): 160 s on 8 vCPUs (AMD EPYC).", "single points of a molecule in VASP, in rev-vdW-DF2, optB88-vdW, BEEF-vdW (2 atoms): 206 s on 8 vCPUs (AMD EPYC).", "single points of a molecule in VASP, in r²SCAN+rVV10 (2 atoms): 183 s on 8 vCPUs (AMD EPYC).", "search over packings with the learned potential PET-MAD-S and D3, 2 runs (74 to 82 atoms): 262 to 342 s each on 32 vCPUs (AMD EPYC, Intel Xeon).", "rev-vdW-DF2 relaxation in VASP, with the learned potential PET-MAD-S choosing the steps, 6 runs (74 to 82 atoms): 999 to 9,072 s each on 32 vCPUs (AMD EPYC).", "rev-vdW-DF2 relaxation in VASP, with the learned potential PET-MAD-S choosing the steps, 9 runs (12 to 39 atoms): 238 to 1,230 s each on 16 vCPUs (AMD EPYC, Intel Xeon).", "single points in VASP, in rev-vdW-DF2, optB88-vdW, BEEF-vdW, 2 runs (74 to 82 atoms): 1,438 to 2,818 s each on 32 vCPUs (AMD EPYC).", "single points in VASP, in r²SCAN+rVV10, 6 runs (12 to 82 atoms): 1,653 to 3,089 s each on 32 vCPUs (AMD EPYC, Intel Xeon).", "single points in VASP, in rev-vdW-DF2, with spin, 2 runs (74 to 82 atoms): 560 to 756 s each on 32 vCPUs (AMD EPYC, Intel Xeon).", "single points in VASP, in rev-vdW-DF2, optB88-vdW, BEEF-vdW, 4 runs (12 to 39 atoms): 1,232 to 2,390 s each on 16 vCPUs (AMD EPYC).", "search over packings with the learned potential PET-MAD-S and D3 (39 atoms): 166 s on 16 vCPUs (AMD EPYC).", "single points in VASP, in rev-vdW-DF2, with spin (39 atoms): 519 s on 16 vCPUs (AMD EPYC)."]}